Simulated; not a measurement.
{"formula": "MgZr5Sn3", "space_group": "P6_3/mcm", "property": "magnetic ground state among collinear orders", "method": {"name": "r²SCAN", "program": "dft", "known_error": "On metals with no moment on V to Ni or in an f shell in our tests, it told rightly whether a magnet has a net moment or is an antiferromagnet in 4 of 7, gave moments to 7 of 18 that have no magnetic order, and made weak magnets' moments several times too large. Its competing phases and elements may have used any of our builds. Put on one zero, their energies agreed within 0.13 meV per atom in nine of ten, but about one magnetic run in fifty ended in another state."}, "notes": ["The moments are spins alone, and a site's is that within a sphere whose radius is about 0.4 of its atom's shortest bond.", "A label such as Zr2 counts that element's sites, in the structure's order.", "The values with spin–orbit coupling rest on a further run, with no atom moved and the spins started along c. All the others leave it out.", "The polarisation is averaged over about 0.1 eV.", "This is the lowest state found from seven collinear starts."], "caution": "Some of these results are doubtful; see the notes after them.", "values": {"magnetic_order": "ferromagnetic", "kind_of_order_is_decided_in_this_method": false, "net_moment_μB_per_formula_unit": 0.4, "magnetisation_T": 0.024, "site_moments_μB": {"Zr2": 0.06}, "spin_polarisation_at_fermi_level_percent": 13, "with_spin_orbit": {"net_spin_moment_μB_per_formula_unit": 0.52}, "without_it_on_the_same_k_points": {"net_spin_moment_μB_per_formula_unit": 0.54}}, "structure": {"cell": {"a": 8.731, "c": 5.972}, "sites": [["Mg", "2b", 0, 0, 0], ["Zr", "4d", "1/3", "2/3", 0], ["Zr", "6g", 0.29, 0, 0.25], ["Sn", "6g", 0.6279, 0, 0.25]], "relaxed_in": "r²SCAN", "starting_structure": "a guess, made by putting other elements into another crystal's structure, and relaxing or resizing it with learned potentials"}, "ground_state": {"method": "r²SCAN", "program": "dft", "energy_above_hull_meV_per_atom": 56}, "notes_on_the_results": {"notes": ["Its moments are too faint for the states to be ranked, so the kind of order isn't decided.", "DFT often gives a metal weak moments that the real one lacks, so this one's may not be real.", "Its states at the Fermi level have no value with spin–orbit coupling, since the ground state and the further runs with it and without it don't all have the same net moment, which may or may not be the coupling's doing."]}}